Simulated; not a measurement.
{"what": "One Cl atom of 5 eV hits bare Cu(111), along the normal, as an ion from a plasma would", "aimed_at": "a point 0.1 Å from the highest Cu atom", "series": "Other records change one of the energy, the projectile, the angle, the aim and the surface.", "method": "Born–Oppenheimer dynamics on r²SCAN forces from plane-wave PAW DFT in VASP, at a cutoff of 400 eV, with the PAW files Cu and Cl_h, the Γ point, Gaussian smearing of 0.2 eV and no dipole correction. Our script moved the atoms by velocity Verlet, with a varying time step. The slab was relaxed in r²SCAN, to forces of 0.03 eV/Å, and starts at rest, with no thermal or zero-point motion. The Cl arrives as a neutral atom with 5 eV far from the surface, and stands for an ion that has been neutralised on its way in. It starts 1.0 Å beyond a bond's length, without spin, which the metal would soon quench, and at the speed that gives the total energy of the spin-polarised atom far away. The atoms at the slab's back are on weak springs, with friction and a mass of at least 16 daltons, so that they take up the shock as a deep solid would. Atoms over 5.2 Å to the side of the first contact have a weaker friction, which takes up what would have spread sideways, unless the projectile has touched them or they're off their sites. Spin-polarised states are tried as atoms come loose, but only for H and for those with two or more unpaired electrons when free, and not always for fast ones, which can be taken out from 1 Å beyond a bond's length. If a trial's state is lower, and the atom or group that gains the moment is loose, that gets the difference back as motion, having been pulled back by too high a state. Otherwise the difference is lost. Whatever comes clear of the slab is taken out of the cell, and its energy is corrected for the rest of its way by calculating it and the slab apart. The run ends 60 fs after the last atom had 1 eV or was on its way out, or at a limit of time or steps. It goes on for up to 510 fs after the hardest collision while a halogen, or a projectile heavier than He, is driven in and most of the energy is potential, since it may then rebound. If a bond has changed, an atom other than H is over 2 Å from its place, or the slab has gained or lost an atom, it's then relaxed with its back held, which is a sudden quench.", "surface": "The slab was cut from the bulk crystal, with 5 atomic layers. The lowest 2 are held at the bulk's places. For this impact it was repeated sideways, to 2.58 times the area. The cell is Cu₁₅₅, over 170 Å², and 8.2 Å thick. Here only 31 atoms count as its back, and the rest are free.", "known_errors": "This is one trajectory, and no yield or mean. The first collision changes smoothly with the aim and the energy, but what leaves and what damage stays can change wholly with a shift of a few tenths of an Å, as a real surface's vibrations would bring. The surface is undamaged, where one under a plasma is soon disordered. The electrons stay in their ground state, so an ion's neutralisation energy and any heating of the electrons are left out. The usual cells' sizes and frictions were tested with the learned potential NEP89 and a ZBL repulsion, on 780 impacts of Ar at 25 to 75 eV on 13 surfaces, against cells of about 800 to 1,500 atoms, which for the amorphous ones were wider but no deeper. The projectile's fate was the same in 97%, and the energy that it kept differed by a mean 0.4% of the impact's. Where either cell lost an atom off its top, both lost as many in about 70%. The counts of broken bonds differed by 28% of their mean. This sort of impact hasn't been checked against measurements.", "doubts": ["Some of these results are doubtful; see the notes after them."], "depths": "Depths count down from the host's top, which is the highest atom of its own elements in the slab at rest, outside any loose molecule, and are negative above that. Bonds are judged by distance.", "first_atoms_near_the_line_of_flight_in_r²SCAN": [{"atom": "Cu", "depth_Å": 0.0, "off_the_line_by_Å": 0.1, "bonded_to": "9 Cu", "its_shortest_bond_Å": 2.51, "Bader_charge_e": -0.03}, {"atom": "Cu", "depth_Å": 2.08, "off_the_line_by_Å": 1.36, "bonded_to": "12 Cu", "its_shortest_bond_Å": 2.52, "Bader_charge_e": 0.03}, {"atom": "Cu", "depth_Å": 2.08, "off_the_line_by_Å": 1.47, "bonded_to": "12 Cu", "its_shortest_bond_Å": 2.52, "Bader_charge_e": 0.03}, {"atom": "Cu", "depth_Å": 2.08, "off_the_line_by_Å": 1.53, "bonded_to": "12 Cu", "its_shortest_bond_Å": 2.51, "Bader_charge_e": 0.03}], "outcome_in_r²SCAN": "The Cl stays, and once relaxed lies 1.9 Å above the host's top, bonded to 3 Cu (2.39 Å). Nothing leaves within 319 fs. Once relaxed, the slab's remaining atoms are within 0.2 Å of their places, and no bond between them is broken or new.", "the_trajectory_in_r²SCAN": {"fs": 319, "steps": 93, "the_projectile's_greatest_depth_Å": -1.49, "its_closest_approaches_Å": {"Cu": 1.55}, "greatest_kinetic_energy_of_one_of_the_slab's_atoms_eV": {"Cu": {"in_the_trajectory": 5.92, "from_a_head-on_collision_of_two_free_atoms": 4.6}}, "where_the_energy_is_at_the_end_eV": {"the_motion_of_all_that_left": 0.0, "the_motion_of_all_that_stayed": 3.01, "potential_energy": -0.4, "taken_up_by_friction": 2.35, "lost_by_the_total's_error": 0.04}, "some_steps": {"columns": ["fs", "the projectile's depth, Å", "its kinetic energy, eV", "its nearest atom, Å", "the slab's kinetic energy, eV", "the potential energy, eV"], "rows": [[1.3, -3.27, 6.68, "Cu 3.28", 0.0, -1.69], [11.5, -2.64, 7.61, "Cu 2.64", 0.01, -2.65], [21.1, -2.01, 7.82, "Cu 1.98", 0.02, -2.9], [30.8, -1.52, 0.89, "Cu 1.55", 1.46, 2.65], [41.4, -1.61, 1.17, "Cu 2.04", 5.97, -2.24], [67.6, -2.24, 0.92, "Cu 3.15", 3.53, 0.45], [102.3, -2.76, 0.36, "Cu 3.30", 2.87, 1.69], [142.5, -2.83, 0.41, "Cu 3.05", 2.61, 1.79], [172.9, -2.46, 1.07, "Cu 2.48", 3.14, 0.26], [198.4, -1.96, 0.56, "Cu 1.88", 4.02, -0.44], [242.8, -2.18, 0.28, "Cu 2.69", 2.86, 0.55], [283.0, -2.06, 0.44, "Cu 2.43", 2.86, -0.14]]}}, "the_hardest_collision": {"about": "The step with the greatest force on the projectile, before anything had left. Its potential energy counts from the slab at rest and the projectile far away, and is a single point in each method on r²SCAN's structures. ", "fs": 30.8, "depth_Å": -1.52, "nearest_atom": "Cu", "distance_Å": 1.55, "r²SCAN_force_eV_per_Å": 30.3, "the_projectile's_kinetic_energy_eV": 0.89, "potential_energy_eV": {"r²SCAN": 2.65, "r²SCAN+rVV10": 2.46, "PBEsol": 2.25, "RPBE": 3.48}, "the_methods'_spread": "1.23 eV, which is 25% of the impact's energy", "potential_energy_in_tests_eV": {"r²SCAN with a cutoff of 600 eV": 2.56, "r²SCAN with more k-points": 2.77}}, "afterwards": {"about": "The slab was relaxed in r²SCAN to forces of 0.06 eV/Å, which can leave a few tenths of an eV of strain. The lasting energy is that of this slab over the untouched slab's and the free projectile's. The other methods' are single points on r²SCAN's structures. One k-point couples the damage to its periodic images, so each method's value includes +0.16 eV, by which a shifted 2×2 mesh changes r²SCAN's on the same structures.", "lasting_energy_eV (negative is downhill)": {"r²SCAN": -3.36, "r²SCAN+rVV10": -3.51, "PBEsol": -3.52, "RPBE": -2.84}, "methods_on_its_sign": "they agree", "the_projectile's_place": "2.82 -0.02 1.94"}, "starting_structure": {"about": "36 atoms at and beneath the first contact, relaxed in r²SCAN. All places are in Cartesian Å, with x and y from the aim, and z from the host's top. The line of flight crosses x = y = 0 at z = 0.00.", "cell": [[13.081, 5.035, 0.0], [-10.901, 8.811, 0.0], [0.0, 0.0, 22.2]], "atoms": ["Cu -0.09 -0.03 0.00", "Cu 2.09 1.22 0.00", "Cu 2.09 -1.29 0.00", "Cu -0.09 2.49 0.00", "Cu -0.09 -2.56 0.00", "Cu -2.28 1.22 0.00", "Cu -2.27 -1.29 0.00", "Cu 4.27 -0.04 0.00", "Cu 2.09 3.74 0.00", "Cu 2.09 -3.81 0.00", "Cu -2.27 3.74 0.00", "Cu -2.28 -3.81 0.00", "Cu -4.45 -0.04 0.00", "Cu 4.27 2.48 0.00", "Cu 4.28 -2.56 0.00", "Cu -0.09 5.00 0.00", "Cu -0.09 -5.07 0.00", "Cu -4.45 2.49 0.00", "Cu 1.36 -0.03 -2.08", "Cu -0.82 1.22 -2.08", "Cu -0.82 -1.29 -2.08", "Cu 1.36 2.49 -2.08", "Cu 1.37 -2.55 -2.08", "Cu -3.00 -0.03 -2.08", "Cu 3.55 1.23 -2.08", "Cu 3.54 -1.29 -2.08", "Cu -0.82 3.75 -2.08", "Cu -0.81 -3.81 -2.08", "Cu -3.00 2.49 -2.08", "Cu -3.00 -2.55 -2.08", "Cu 0.64 1.23 -4.15", "Cu 0.64 -1.29 -4.16", "Cu -1.54 -0.03 -4.16", "Cu 2.82 -0.04 -4.15", "Cu -1.55 2.49 -4.16", "Cu -1.55 -2.55 -4.15"]}, "notes_on_the_results": {"doubts": ["The total energy fell by up to 0.13 eV (3% of the impact's energy). By the end it was only 0.04 eV off."]}, "run_times": ["r²SCAN relaxation in VASP (155 atoms): 2,697 s on 32 vCPUs (Intel Xeon).", "single points of a free atom or molecule in VASP, in several spin states (r²SCAN), 2 runs (1 atoms): 28 to 45 s each on 16 vCPUs (AMD EPYC).", "a leg of a r²SCAN trajectory in VASP, 2 runs (156 atoms): 3,199 to 12,308 s each on 32 vCPUs (AMD EPYC).", "r²SCAN relaxation in VASP, after an impact (156 atoms): 2,053 s on 32 vCPUs (AMD EPYC).", "single points in VASP (r²SCAN, r²SCAN+rVV10, PBEsol, RPBE), 3 runs (155 to 156 atoms): 1,227 to 1,401 s each on 32 vCPUs (AMD EPYC, Intel Xeon).", "single points of a free atom or molecule in VASP, in several spin states (r²SCAN, r²SCAN+rVV10, PBEsol, RPBE) (1 atoms): 68 s on 16 vCPUs (AMD EPYC).", "single point in VASP (r²SCAN), 5 runs (155 to 156 atoms): 721 to 2,486 s each on 32 vCPUs (AMD EPYC, Intel Xeon).", "r²SCAN single point in VASP, with Bader's charges by critic2 (155 atoms): 992 s on 32 vCPUs (Intel Xeon)."]}